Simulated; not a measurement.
{"formula": "SrGe7P12", "space_group": "R-3", "property": "phonon spectrum", "method": {"name": "harmonic phonons by finite displacements in r²SCAN", "program": "The DFT code for the forces and phonopy 4.13 for the interpolation, with our own scripts for the force constants and sums", "known_error": "In our tests of r²SCAN on insulators without moments, the highest optical frequency at Γ, without any longitudinal shift, was typically 1.3% from the measured one (91 crystals) and the entropy at 298 K 1.2% (62), with nine in ten within about 6 and 4%, but one soft polar mode was 30% too low."}, "notes": ["The force constants are from frozen waves at 4 distinct wavevectors, on a superlattice that is at least 15 Å across.", "The LO–TO splitting is from Born charges and ε∞ found by perturbation theory with r²SCAN.", "The sums over the modes are given whether or not the crystal survives to each temperature, and leave out anharmonicity and thermal expansion.", "An instability between the calculated wavevectors could be missed, as could a weak one to a uniform strain.", "The Debye temperature is that of a Debye spectrum with the same mean frequency, and can lie far from the usual one, which rests on the sound waves.", "The dispersion's lines are in the reciprocal axes of the conventional cell, and run from Γ up to the wave that doubles the primitive cell. A point with * is interpolated, which is least sure for the lowest branches, and can make a real mode imaginary. At ζ = 0 the longitudinal modes have their shift for that direction.", "Wavevectors q are in the reciprocal axes of the conventional cell. After ≡ comes the shortest equivalent one.", "The remaining notes are on the crystal's structure and ground state.", "The gap in r²SCAN is typically 20 to 30% too narrow, by our tests."], "structure": {"cell": {"a": 12.709, "c": 9.214}, "sites": [["Sr", "3a", 0, 0, 0], ["Ge", "3b", 0, 0, 0.5], ["Ge", "18f", 0.0302, 0.429, 0.0465], ["P", "18f", 0.0046, 0.5696, 0.7033], ["P", "18f", 0.0664, 0.8949, 0.6853]], "relaxed_in": "r²SCAN", "starting_structure": "a guess, made by putting other elements into another crystal's structure, and relaxing or resizing it with learned potentials"}, "values": {"has_imaginary_modes": false, "highest_frequency_cm-1": 444, "optical_frequencies_at_gamma_cm-1": [19, 19, 64, 96, 99, 101, 101, 108, 126, 126, 127, 127, 137, 139, 149, 149, 159, 159, 175, 176, 176, 188, 191, 191, 221, 221, 230, 230, 243, 254, 254, 254, 262, 319, 330, 330, 331, 334, 334, 351, 351, 363, 363, 363, 369, 387, 387, 387, 391, 398, 398, 432, 432, 436, 436, 439, 439], "frequencies_at_zone_boundary_cm-1": {"q = (0, 0, 3/2) ≡ (0, 1, 1/2)": [16, 16, 64, 65, 65, 66, 92, 99, 99, 108, 108, 108, 115, 115, 121, 121, 132, 145, 163, 165, 165, 177, 177, 177, 181, 181, 208, 223, 223, 226, 226, 247, 252, 252, 260, 284, 317, 317, 329, 336, 338, 338, 339, 364, 364, 368, 368, 369, 379, 384, 384, 394, 400, 400, 433, 434, 434, 435, 435, 444], "q = (0, 1/2, 1) ≡ (1/2, 1/2, 0)": [20, 25, 48, 58, 79, 79, 85, 96, 100, 103, 107, 107, 118, 122, 124, 130, 132, 137, 156, 163, 168, 170, 172, 172, 190, 192, 197, 221, 221, 223, 229, 245, 253, 256, 262, 274, 320, 327, 331, 334, 334, 335, 344, 356, 365, 366, 370, 370, 383, 386, 391, 392, 393, 400, 432, 433, 433, 436, 438, 442], "q = (1/2, 0, 1/2)": [21, 25, 54, 60, 70, 84, 86, 92, 94, 102, 109, 109, 111, 116, 126, 134, 139, 141, 150, 164, 168, 169, 174, 179, 185, 190, 200, 220, 224, 224, 229, 244, 254, 258, 260, 267, 322, 328, 330, 332, 332, 334, 352, 353, 362, 365, 369, 369, 386, 387, 390, 390, 395, 398, 431, 434, 435, 436, 438, 439]}, "dispersion_cm-1": {"(ζ, 0, 0)": {"ζ = 0": [0, 0, 0, 19, 33, 64, 96, 99, 101, 101, 109, 126, 126, 127, 130, 137, 139, 149, 149, 159, 160, 175, 176, 176, 188, 191, 197, 221, 224, 230, 230, 243, 254, 254, 255, 262, 319, 330, 330, 331, 334, 334, 351, 356, 363, 363, 363, 369, 387, 387, 389, 391, 398, 398, 432, 433, 436, 436, 439, 439], "ζ = 3/4*": [18, 24, 51, 61, 64, 73, 88, 94, 101, 105, 109, 114, 115, 122, 126, 129, 136, 144, 149, 160, 165, 169, 172, 176, 187, 193, 200, 219, 221, 225, 228, 245, 253, 255, 264, 273, 321, 325, 332, 334, 334, 335, 343, 359, 362, 367, 369, 371, 383, 385, 387, 394, 397, 398, 431, 434, 434, 436, 437, 442], "ζ = 3/2": [20, 25, 48, 58, 79, 79, 85, 96, 100, 103, 107, 107, 118, 122, 124, 130, 132, 137, 156, 163, 168, 170, 172, 172, 190, 192, 197, 221, 221, 223, 229, 245, 253, 256, 262, 274, 320, 327, 331, 334, 334, 335, 344, 356, 365, 366, 370, 370, 383, 386, 391, 392, 393, 400, 432, 433, 433, 436, 438, 442]}, "(ζ, ζ, 0)": {"ζ = 0": [0, 0, 0, 19, 33, 64, 96, 99, 101, 101, 109, 126, 126, 127, 130, 137, 139, 149, 149, 159, 160, 175, 176, 176, 188, 191, 197, 221, 224, 230, 230, 243, 254, 254, 255, 262, 319, 330, 330, 331, 334, 334, 351, 356, 363, 363, 363, 369, 387, 387, 389, 391, 398, 398, 432, 433, 436, 436, 439, 439], "ζ = 1/3*": [19, 26, 42, 55, 64, 79, 84, 93, 101, 102, 108, 113, 119, 123, 126, 128, 133, 138, 160, 163, 166, 169, 171, 182, 186, 193, 196, 221, 223, 223, 229, 244, 253, 257, 260, 269, 320, 327, 331, 333, 334, 335, 345, 356, 364, 364, 368, 371, 385, 387, 390, 391, 394, 399, 431, 433, 435, 436, 439, 441], "ζ = 1/2": [20, 25, 48, 58, 79, 79, 85, 96, 100, 103, 107, 107, 118, 122, 124, 130, 132, 137, 156, 163, 168, 170, 172, 172, 190, 192, 197, 221, 221, 223, 229, 245, 253, 256, 262, 274, 320, 327, 331, 334, 334, 335, 344, 356, 365, 366, 370, 370, 383, 386, 391, 392, 393, 400, 432, 433, 433, 436, 438, 442]}, "(0, 0, ζ)": {"ζ = 0": [0, 0, 0, 19, 19, 71, 96, 99, 101, 101, 109, 126, 126, 127, 127, 139, 139, 149, 149, 159, 159, 175, 176, 176, 191, 191, 193, 221, 221, 230, 230, 243, 254, 254, 262, 265, 321, 330, 330, 331, 334, 334, 351, 351, 363, 363, 363, 370, 387, 387, 387, 392, 398, 398, 432, 432, 436, 436, 439, 439], "ζ = 3/4*": [24, 24, 64, 65, 65, 78, 84, 84, 100, 105, 107, 107, 111, 131, 131, 135, 140, 140, 151, 158, 158, 170, 171, 171, 192, 192, 198, 221, 221, 226, 226, 245, 255, 255, 264, 271, 326, 326, 328, 332, 332, 334, 349, 359, 359, 367, 371, 371, 382, 386, 386, 396, 396, 397, 433, 433, 434, 437, 437, 440], "ζ = 3/2": [16, 16, 64, 65, 65, 66, 92, 99, 99, 108, 108, 108, 115, 115, 121, 121, 132, 145, 163, 165, 165, 177, 177, 177, 181, 181, 208, 223, 223, 226, 226, 247, 252, 252, 260, 284, 317, 317, 329, 336, 338, 338, 339, 364, 364, 368, 368, 369, 379, 384, 384, 394, 400, 400, 433, 434, 434, 435, 435, 444]}}, "density_of_states": {"bin_width_cm-1": 25, "percent_of_modes": [3, 1, 5, 6, 9, 6, 8, 6, 5, 4, 6, 0, 2, 9, 9, 10, 0, 10]}, "mean_frequency_cm-1": 242, "mean_frequency_by_element_cm-1": {"Sr": 39, "Ge": 193, "P": 288}, "debye_temperature_of_the_mean_frequency_K": 465, "widest_gap_cm-1": 33, "branch_groups": [{"branches": 27, "range_cm-1": [0, 208], "kinetic_energy_percent": {"Ge": 50, "P": 39, "Sr": 11}}, {"branches": 4, "range_cm-1": [219, 230], "kinetic_energy_percent": {"P": 86, "Ge": 14}}, {"branches": 5, "range_cm-1": [243, 284], "kinetic_energy_percent": {"Ge": 52, "P": 48}}, {"branches": 12, "range_cm-1": [317, 371], "kinetic_energy_percent": {"P": 75, "Ge": 25}}, {"branches": 6, "range_cm-1": [379, 400], "kinetic_energy_percent": {"P": 76, "Ge": 24}}, {"branches": 6, "range_cm-1": [430, 444], "kinetic_energy_percent": {"P": 99}}], "zero_point_energy_meV_per_atom": 45.0, "vibrational_free_energy_meV_per_atom": {"50 K": 44, "100 K": 41, "200 K": 26, "298 K": 2, "600 K": -112, "1000 K": -322}, "vibrational_entropy_J_per_K_mol_atoms": {"50 K": 3.3, "100 K": 8.9, "200 K": 19.5, "298 K": 27.7, "600 K": 43.9, "1000 K": 56.3}, "isochoric_heat_capacity_J_per_K_mol_atoms": {"50 K": 5.1, "100 K": 11.5, "200 K": 18.9, "298 K": 21.8, "600 K": 24.1, "1000 K": 24.6}, "isochoric_specific_heat_at_298_K_J_per_g_K": 0.451, "mean_on_site_force_constant_N_per_m": {"Sr": 12, "Ge": 207, "P": 175}, "rms_displacement_along_one_axis_at_298_K_Å": {"Sr": 0.347, "Ge": 0.088, "P": 0.091}, "rms_displacement_along_one_axis_at_0_K_Å": {"Sr": 0.082, "Ge": 0.041, "P": 0.05}, "rms_displacement_by_axis_at_298_K_Å": {"Sr": {"c": 0.144, "perpendicular to c": 0.412}, "Ge": {"c": 0.094, "perpendicular to c": 0.084}, "P": {"c": 0.095, "perpendicular to c": 0.089}}}, "ground_state": {"method": "r²SCAN", "program": "dft", "energy_above_hull_meV_per_atom": 0, "magnetic_order": "none"}, "notes_on_the_results": {"notes": ["The optical frequencies at Γ are without the shift of the longitudinal modes, which takes none above the highest.", "The zone's boundary is listed only where a wave doubles the cell. The softest mode there has 92% of its kinetic energy on Sr, and moves the atoms mostly perpendicular to c. Sr moves furthest."]}, "run_times": {"this_property": ["r²SCAN single point (20 atoms, 4×4×4 k-mesh): 24 s on 4 vCPUs (AMD EPYC).", "r²SCAN single point, 95 runs: from 13 s (20 atoms, 4×4×4 k-mesh) to 42 s (40 atoms, 32 k-points) on 16 vCPUs (AMD EPYC), summing to 44 min.", "r²SCAN DFPT permittivity and Born charges with their ground state (20 atoms, 4×4×4 k-mesh, further k-points of its own for the field's response): 44 s on 16 vCPUs (AMD EPYC).", "phonopy, phonon spectrum and thermal properties from given force constants (20 atoms): 4 s on 4 vCPUs (AMD EPYC).", "phonopy, phonon density of states from given force constants (20 atoms): 3 s on 4 vCPUs (AMD EPYC).", "phonopy, phonon dispersion from given force constants (20 atoms): 2 s on 4 vCPUs (AMD EPYC).", "Together these used 12 vCPU-hours."]}}